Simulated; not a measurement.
{"series": "Reactions with BBr3 in the gas: exchange of ligands, by its B–Br, at a precursor's F", "what_changes": "the precursor, which may be a fragment of one or the product of its earlier exchanges, and may never have been made", "about": "These values are gathered from the members' own records, and the series may have further members that aren't given here. A pair of members is compared in the methods that have both. The methods disagree on it if two put it in opposite orders, each by more than any stated margin, and it's otherwise too close to tell if one is within that margin. Signs are counted likewise. A percentage is null where the mean size is within the margin. Agreement between methods doesn't show that they're right.", "quantities": [{"quantity": "the reaction's enthalpy at 298 K, in kJ/mol", "methods_and_checks": ["Single points in def2-TZVPD in PySCF, on ωB97X-D3(BJ) structures (or in a few cases ωB97X-V's) that the learned potential OrbMol-v2 proposed, with harmonic thermal terms. Each is one reaction of free molecules in the gas, which was listed by rule, and the pair may react faster in another way. Against measurements on small molecules, ωB97M-V missed three of our five marks. Its reaction enthalpies are off by 7 kJ/mol on average (8%) in 27 cases with no transition metal, which passed, and by 20 (24%) in 14 with one, which missed. Its 16 rates of abstraction are off threefold on average, which passed. Its 12 other rates are off twentyfold, and their changes between like cases by 106%, which missed. The worst are its only two of transition metals: Ti(NMe2)4 with NH3 is ten million times too slow, for no known reason, and Fe(CO)4 with H2, which changes spin, 20,000 times too fast. Its 20 activation energies are off by 7 kJ/mol (42%), which missed. In that order CCSD(T), which lacks that Ti case, is off by 6%, 16%, elevenfold, eightfold and 21%. Four more cases have no calculated rate. Nearly all the rates are of silanes and germanes, and none is of Mo, W, Ru, Rh or Ir, nor of an exchange between centres, a silylation, an addition to an oxo or a transfer of O."], "members": [{"member": "AlF3 + BBr3 → AlBrF2 + BBr2F", "note": "Its own record has doubts.", "ωB97M-V": -47.9, "PW6B95-D3(BJ)": -45.4, "PBE0-D3(BJ)": -44.9, "r²SCAN-D4": -46.3}, {"member": "GaF3 + BBr3 → GaBrF2 + BBr2F", "ωB97M-V": -118.2, "PW6B95-D3(BJ)": -117.0, "PBE0-D3(BJ)": -114.3, "r²SCAN-D4": -116.2}, {"member": "HfF4 + BBr3 → HfBrF3 + BBr2F", "note": "Its own record has doubts.", "ωB97M-V": -48.1, "PW6B95-D3(BJ)": -47.8, "PBE0-D3(BJ)": -45.0, "r²SCAN-D4": -46.8}, {"member": "InF3 + BBr3 → InBrF2 + BBr2F", "ωB97M-V": -152.9, "PW6B95-D3(BJ)": -153.5, "PBE0-D3(BJ)": -150.0, "r²SCAN-D4": -150.3}, {"member": "NbF5 + BBr3 → NbBrF4 + BBr2F", "note": "Its own record has doubts.", "ωB97M-V": -37.8, "PW6B95-D3(BJ)": -43.6, "PBE0-D3(BJ)": -38.7, "r²SCAN-D4": -40.5}, {"member": "SiF4 + BBr3 → SiBrF3 + BBr2F", "ωB97M-V": -9.0, "PW6B95-D3(BJ)": -5.9, "PBE0-D3(BJ)": -6.1, "r²SCAN-D4": -5.9}, {"member": "TaF5 + BBr3 → TaBrF4 + BBr2F", "note": "Its own record has doubts.", "ωB97M-V": -35.6, "PW6B95-D3(BJ)": -39.2, "PBE0-D3(BJ)": -35.1, "r²SCAN-D4": -36.0}, {"member": "TiF4 + BBr3 → TiBrF3 + BBr2F", "ωB97M-V": -40.1, "PW6B95-D3(BJ)": -43.6, "PBE0-D3(BJ)": -38.9, "r²SCAN-D4": -43.1}], "agreement": {"margin": 4.0, "all methods": {"on_each_member's_sign": {"agree": 8, "disagree": 0}, "on_each_pair's_order": {"agree": 21, "disagree": 0, "too_close_to_tell": 7}}, "PW6B95-D3(BJ) against ωB97M-V": {"on_each_member's_sign": {"agree": 8, "disagree": 0}, "on_each_pair's_order": {"agree": 23, "disagree": 0, "too_close_to_tell": 5}, "mean_difference": -0.8, "mean_absolute_difference_as_percent_of_the_mean_size": 4.2, "mean_absolute_difference_in_changes_between_members_as_percent_of_their_mean_size": 7.4}, "PBE0-D3(BJ) against ωB97M-V": {"on_each_member's_sign": {"agree": 8, "disagree": 0}, "on_each_pair's_order": {"agree": 24, "disagree": 0, "too_close_to_tell": 4}, "mean_difference": 2.08, "mean_absolute_difference_as_percent_of_the_mean_size": 3.8, "mean_absolute_difference_in_changes_between_members_as_percent_of_their_mean_size": 3.6}, "r²SCAN-D4 against ωB97M-V": {"on_each_member's_sign": {"agree": 8, "disagree": 0}, "on_each_pair's_order": {"agree": 23, "disagree": 0, "too_close_to_tell": 5}, "mean_difference": 0.562, "mean_absolute_difference_as_percent_of_the_mean_size": 3.4, "mean_absolute_difference_in_changes_between_members_as_percent_of_their_mean_size": 5.3}}}, {"quantity": "the enthalpy of the fastest path's highest saddle over the free reactants at 298 K, in kJ/mol", "methods_and_checks": ["Single points in def2-TZVPD in PySCF, on ωB97X-D3(BJ) structures (or in a few cases ωB97X-V's) that the learned potential OrbMol-v2 proposed, with harmonic thermal terms. Each is one reaction of free molecules in the gas, which was listed by rule, and the pair may react faster in another way. Against measurements on small molecules, ωB97M-V missed three of our five marks. Its reaction enthalpies are off by 7 kJ/mol on average (8%) in 27 cases with no transition metal, which passed, and by 20 (24%) in 14 with one, which missed. Its 16 rates of abstraction are off threefold on average, which passed. Its 12 other rates are off twentyfold, and their changes between like cases by 106%, which missed. The worst are its only two of transition metals: Ti(NMe2)4 with NH3 is ten million times too slow, for no known reason, and Fe(CO)4 with H2, which changes spin, 20,000 times too fast. Its 20 activation energies are off by 7 kJ/mol (42%), which missed. In that order CCSD(T), which lacks that Ti case, is off by 6%, 16%, elevenfold, eightfold and 21%. Four more cases have no calculated rate. Nearly all the rates are of silanes and germanes, and none is of Mo, W, Ru, Rh or Ir, nor of an exchange between centres, a silylation, an addition to an oxo or a transfer of O."], "members": [{"member": "AlF3 + BBr3 → AlBrF2 + BBr2F", "note": "Its own record has doubts.", "ωB97M-V": -76.2, "PW6B95-D3(BJ)": -74.6, "PBE0-D3(BJ)": -74.7, "r²SCAN-D4": -77.6}, {"member": "HfF4 + BBr3 → HfBrF3 + BBr2F", "note": "Its own record has doubts.", "ωB97M-V": -12.9, "PW6B95-D3(BJ)": -8.8, "PBE0-D3(BJ)": -4.9, "r²SCAN-D4": -9.0}, {"member": "NbF5 + BBr3 → NbBrF4 + BBr2F", "note": "Its own record has doubts.", "ωB97M-V": -6.0, "PW6B95-D3(BJ)": -0.9, "PBE0-D3(BJ)": 2.6, "r²SCAN-D4": -0.6}, {"member": "SiF4 + BBr3 → SiBrF3 + BBr2F", "ωB97M-V": 106.5, "PW6B95-D3(BJ)": 109.6, "PBE0-D3(BJ)": 109.2, "r²SCAN-D4": 110.1}, {"member": "TaF5 + BBr3 → TaBrF4 + BBr2F", "note": "Its own record has doubts.", "ωB97M-V": -13.6, "PW6B95-D3(BJ)": -8.2, "PBE0-D3(BJ)": -4.2, "r²SCAN-D4": -7.0}, {"member": "TiF4 + BBr3 → TiBrF3 + BBr2F", "ωB97M-V": 14.6, "PW6B95-D3(BJ)": 18.3, "PBE0-D3(BJ)": 19.9, "r²SCAN-D4": 16.6}], "agreement": {"margin": 4.0, "all methods": {"on_each_member's_sign": {"agree": 5, "disagree": 0, "too_close_to_tell": 1}, "on_each_pair's_order": {"agree": 14, "disagree": 0, "too_close_to_tell": 1}}, "PW6B95-D3(BJ) against ωB97M-V": {"on_each_member's_sign": {"agree": 5, "disagree": 0, "too_close_to_tell": 1}, "on_each_pair's_order": {"agree": 14, "disagree": 0, "too_close_to_tell": 1}, "mean_difference": 3.83, "mean_absolute_difference_as_percent_of_the_mean_size": 10.0, "mean_absolute_difference_in_changes_between_members_as_percent_of_their_mean_size": 2.5}, "PBE0-D3(BJ) against ωB97M-V": {"on_each_member's_sign": {"agree": 5, "disagree": 0, "too_close_to_tell": 1}, "on_each_pair's_order": {"agree": 14, "disagree": 0, "too_close_to_tell": 1}, "mean_difference": 5.92, "mean_absolute_difference_as_percent_of_the_mean_size": 15.4, "mean_absolute_difference_in_changes_between_members_as_percent_of_their_mean_size": 6.0}, "r²SCAN-D4 against ωB97M-V": {"on_each_member's_sign": {"agree": 5, "disagree": 0, "too_close_to_tell": 1}, "on_each_pair's_order": {"agree": 14, "disagree": 0, "too_close_to_tell": 1}, "mean_difference": 3.35, "mean_absolute_difference_as_percent_of_the_mean_size": 10.0, "mean_absolute_difference_in_changes_between_members_as_percent_of_their_mean_size": 5.0}}}]}